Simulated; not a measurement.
{"series": "Adsorption of the hydrides of group 16 on Si(111), with one H on each top Si atom", "what_changes": "the element", "about": "These values are gathered from the members' own records, and the series may have further members that aren't given here. A pair of members is compared in the methods that have both. The methods disagree on it if two put it in opposite orders, each by more than any stated margin, and it's otherwise too close to tell if one is within that margin. Signs are counted likewise. A percentage is null where the mean size is within the margin. Agreement between methods doesn't show that they're right.", "quantities": [{"quantity": "adsorption energy, in eV", "methods_and_checks": ["Plane-wave PAW DFT, with one adsorbate in a periodic slab's cell. A learned potential proposed the poses, r²SCAN+rVV10 relaxed the best, and the other functionals took its lowest structure, which they relaxed again on metals and left as it was elsewhere, so another form may be lower in them. Each value is for the lowest structure found in which the adsorbate stays whole, counted from the clean slab and the free adsorbate, and is negative for binding. A member that reacted in every start, or in effect in its lowest structure, is missing. Reactions weren't searched for and no barrier was calculated, so a member with no remark on a lower product may be only metastable too. Members can also differ in their cell, as each one's coverage shows, and unlike surfaces in their slab's thickness and in how fully they're ended."], "members": [{"member": "H2O", "note": "0.9 per nm²; no bond to the surface; its class is unchecked against measurements", "r²SCAN+rVV10": -0.11, "rev-vdW-DF2": -0.11, "RPBE-D3": -0.1, "HSE06-D3": -0.12, "ωB97M-V": -0.11}, {"member": "H2S", "note": "0.9 per nm²; no bond to the surface; its class is unchecked against measurements", "r²SCAN+rVV10": -0.12, "rev-vdW-DF2": -0.13, "RPBE-D3": -0.14, "HSE06-D3": -0.18, "ωB97M-V": -0.14}, {"member": "H2Se", "note": "0.9 per nm²; no bond to the surface; its class is unchecked against measurements", "r²SCAN+rVV10": -0.12, "rev-vdW-DF2": -0.13, "RPBE-D3": -0.15, "HSE06-D3": -0.2, "ωB97M-V": -0.15}], "agreement": {"margin": 0.05, "all methods": {"on_each_member's_sign": {"agree": 3, "disagree": 0}, "on_each_pair's_order": {"agree": 0, "disagree": 0, "too_close_to_tell": 3}}, "rev-vdW-DF2 against r²SCAN+rVV10": {"on_each_member's_sign": {"agree": 3, "disagree": 0}, "on_each_pair's_order": {"agree": 0, "disagree": 0, "too_close_to_tell": 3}, "mean_difference": -0.00667, "mean_absolute_difference_as_percent_of_the_mean_size": 5.7, "mean_absolute_difference_in_changes_between_members_as_percent_of_their_mean_size": null}, "RPBE-D3 against r²SCAN+rVV10": {"on_each_member's_sign": {"agree": 3, "disagree": 0}, "on_each_pair's_order": {"agree": 0, "disagree": 0, "too_close_to_tell": 3}, "mean_difference": -0.0133, "mean_absolute_difference_as_percent_of_the_mean_size": 17.1, "mean_absolute_difference_in_changes_between_members_as_percent_of_their_mean_size": null}, "HSE06-D3 against r²SCAN+rVV10": {"on_each_member's_sign": {"agree": 3, "disagree": 0}, "on_each_pair's_order": {"agree": 0, "disagree": 0, "too_close_to_tell": 3}, "mean_difference": -0.05, "mean_absolute_difference_as_percent_of_the_mean_size": 42.9, "mean_absolute_difference_in_changes_between_members_as_percent_of_their_mean_size": null}, "ωB97M-V against r²SCAN+rVV10": {"on_each_member's_sign": {"agree": 3, "disagree": 0}, "on_each_pair's_order": {"agree": 0, "disagree": 0, "too_close_to_tell": 3}, "mean_difference": -0.0167, "mean_absolute_difference_as_percent_of_the_mean_size": 14.3, "mean_absolute_difference_in_changes_between_members_as_percent_of_their_mean_size": null}}}]}